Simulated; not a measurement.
{"series": "The 180° wall on (110), with the tetragonal pattern reversed and the polar layers in register, moving so that the threefold oxygens pass through the cations' plane, into the next tetrahedron along c, with Si in place of a cation, neutral, at (0, 0, 0) of the non-polar parent's cell, in a supercell of 216 sites", "what_changes": "the crystal", "about": "These values are gathered from the members' own records, and the series may have further members that aren't given here. A pair of members is compared in the methods that have both. The methods disagree on it if two put it in opposite orders, each by more than any stated margin, and it's otherwise too close to tell if one is within that margin. Signs are counted likewise. A percentage is null where the mean size is within the margin. Agreement between methods doesn't show that they're right.", "quantities": [{"quantity": "the defect's binding energy to the wall, in eV", "methods_and_checks": ["Plane-wave PAW DFT at 0 K in the DFT code. The structures are r²SCAN+rVV10's, and the other methods are single points on those, scaled to their own lattices. No measured binding energy was found. In cells of 1.5 to 2.25 times the area, those of 54 cases in wurtzites changed on average by 7% of their mean size (one more took another form), three in PbTiO₃ by 27% and nine in HfO₂ by 23%."], "members": [{"member": "HfO₂", "note": "The clean barrier in this cell is 20% above that of the same wall in its narrowest cell, for equal areas. At its lowest place the wall is partway through a step. Holding it there costs more for a larger area, so the binding depends on the defects' spacing.", "r²SCAN+rVV10": 0.409, "r²SCAN": 0.421, "PBEsol": 0.345, "LDA": 0.359, "HSE06": 0.467}, {"member": "Hf₀.₅Zr₀.₅O₂ (ordered, in planes that alternate along c)", "note": "The clean barrier in this cell is 20% above that of the same wall in its narrowest cell, for equal areas. At its lowest place the wall is partway through a step. Holding it there costs more for a larger area, so the binding depends on the defects' spacing.", "r²SCAN+rVV10": 0.379, "r²SCAN": 0.382, "PBEsol": 0.339, "LDA": 0.359, "HSE06": 0.432}], "agreement": {"margin": 0.02, "all methods": {"on_each_member's_sign": {"agree": 2, "disagree": 0}, "on_each_pair's_order": {"agree": 0, "disagree": 0, "too_close_to_tell": 1}}, "r²SCAN against r²SCAN+rVV10": {"on_each_member's_sign": {"agree": 2, "disagree": 0}, "on_each_pair's_order": {"agree": 1, "disagree": 0}, "mean_difference": 0.0075, "mean_absolute_difference_as_percent_of_the_mean_size": 1.9, "mean_absolute_difference_in_changes_between_members_as_percent_of_their_mean_size": 30.0}, "PBEsol against r²SCAN+rVV10": {"on_each_member's_sign": {"agree": 2, "disagree": 0}, "on_each_pair's_order": {"agree": 0, "disagree": 0, "too_close_to_tell": 1}, "mean_difference": -0.052, "mean_absolute_difference_as_percent_of_the_mean_size": 13.2, "mean_absolute_difference_in_changes_between_members_as_percent_of_their_mean_size": 80.0}, "LDA against r²SCAN+rVV10": {"on_each_member's_sign": {"agree": 2, "disagree": 0}, "on_each_pair's_order": {"agree": 0, "disagree": 0, "too_close_to_tell": 1}, "mean_difference": -0.035, "mean_absolute_difference_as_percent_of_the_mean_size": 8.9, "mean_absolute_difference_in_changes_between_members_as_percent_of_their_mean_size": 100.0}, "HSE06 against r²SCAN+rVV10": {"on_each_member's_sign": {"agree": 2, "disagree": 0}, "on_each_pair's_order": {"agree": 1, "disagree": 0}, "mean_difference": 0.0555, "mean_absolute_difference_as_percent_of_the_mean_size": 14.1, "mean_absolute_difference_in_changes_between_members_as_percent_of_their_mean_size": 16.7}}}, {"quantity": "the highest climb to pass the defect, in the harder direction, less the clean wall's barrier, in eV", "methods_and_checks": ["Plane-wave PAW DFT at 0 K in the DFT code. The structures are r²SCAN+rVV10's, and the other methods are single points on those, scaled to their own lattices. These barriers are for a periodic cell, and none has been checked against a measurement. In AlN eight defects' effects on one changed by 100% of their mean size, on average, in a cell of twice the area."], "members": [{"member": "HfO₂", "note": "The clean barrier in this cell is 20% above that of the same wall in its narrowest cell, for equal areas. At its lowest place the wall is partway through a step. Holding it there costs more for a larger area, so the binding depends on the defects' spacing.", "r²SCAN+rVV10": 0.76, "r²SCAN": 0.828, "PBEsol": 0.649, "LDA": 0.608, "HSE06": 0.891}, {"member": "Hf₀.₅Zr₀.₅O₂ (ordered, in planes that alternate along c)", "note": "The clean barrier in this cell is 20% above that of the same wall in its narrowest cell, for equal areas. At its lowest place the wall is partway through a step. Holding it there costs more for a larger area, so the binding depends on the defects' spacing.", "r²SCAN+rVV10": 0.765, "r²SCAN": 0.83, "PBEsol": 0.65, "LDA": 0.613, "HSE06": 0.88}], "agreement": {"margin": 0.02, "all methods": {"on_each_member's_sign": {"agree": 2, "disagree": 0}, "on_each_pair's_order": {"agree": 0, "disagree": 0, "too_close_to_tell": 1}}, "r²SCAN against r²SCAN+rVV10": {"on_each_member's_sign": {"agree": 2, "disagree": 0}, "on_each_pair's_order": {"agree": 0, "disagree": 0, "too_close_to_tell": 1}, "mean_difference": 0.0665, "mean_absolute_difference_as_percent_of_the_mean_size": 8.7, "mean_absolute_difference_in_changes_between_members_as_percent_of_their_mean_size": null}, "PBEsol against r²SCAN+rVV10": {"on_each_member's_sign": {"agree": 2, "disagree": 0}, "on_each_pair's_order": {"agree": 0, "disagree": 0, "too_close_to_tell": 1}, "mean_difference": -0.113, "mean_absolute_difference_as_percent_of_the_mean_size": 14.8, "mean_absolute_difference_in_changes_between_members_as_percent_of_their_mean_size": null}, "LDA against r²SCAN+rVV10": {"on_each_member's_sign": {"agree": 2, "disagree": 0}, "on_each_pair's_order": {"agree": 0, "disagree": 0, "too_close_to_tell": 1}, "mean_difference": -0.152, "mean_absolute_difference_as_percent_of_the_mean_size": 19.9, "mean_absolute_difference_in_changes_between_members_as_percent_of_their_mean_size": null}, "HSE06 against r²SCAN+rVV10": {"on_each_member's_sign": {"agree": 2, "disagree": 0}, "on_each_pair's_order": {"agree": 0, "disagree": 0, "too_close_to_tell": 1}, "mean_difference": 0.123, "mean_absolute_difference_as_percent_of_the_mean_size": 16.1, "mean_absolute_difference_in_changes_between_members_as_percent_of_their_mean_size": null}}}]}